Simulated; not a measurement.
{"property": "nucleation of a metal on a surface: a small cluster, flat against heaped", "metal": "Au", "atoms": 5, "substrate": "θ-TaN(0001), with a full layer of NH in the places of the next N", "series": ["Au clusters on θ-TaN(0001), with a full layer of NH in the places of the next N, by the number of atoms", "Clusters of 5 atoms on θ-TaN(0001), with a full layer of NH in the places of the next N, by the metal", "Clusters of 5 Au atoms, by the substrate"], "slab": "The slab was cut from the bulk crystal, with 7 atomic layers, and Ta outermost on both sides before its top was covered. The lowest 3 are held at the bulk's places. Its cell has 108 atoms. θ-TaN has the structure of WC, and isn't the usual hexagonal phase, ε. Barrier films are mostly cubic or amorphous. The full, ordered layer is an idealised ending.", "method": "Plane-wave PAW DFT, with a dipole correction, a 3×3 k-mesh and 0.15 eV of Gaussian smearing, from which the energies are extrapolated to none. PBEsol (cutoff 510 eV) chose the structures. r²SCAN+rVV10 (510 eV) and RPBE (510 eV) relaxed those again wherever they give a value, with no wider search. All are on r²SCAN+rVV10's lattice. In the DFT code each final energy had a search for lower electronic states with collinear spins, which doesn't try every magnetic order. There is no spin–orbit, zero-point or thermal term, and no vibrations were calculated. The free atom is in each method's lowest state, which needn't be the real atom's.", "search": "The learned potentials PET-MAD-S v1.6.0 and PET-OMat-S v1.0.0 (with D3) and a third one relaxed 490 random, grown and altered starts, and any that split or came within 4.3 Å of its periodic image was dropped. PBEsol at 450 eV on a 2×2 k-mesh shifted off Γ began to relax 21 of their low structures, and went on with 8, of which 4 had the full settings. A potential also chose some of the relaxations' steps, but every structure here ends on DFT's own forces (at most 0.06 eV/Å, or 0.08 in the other relaxed methods). In r²SCAN+rVV10 the lone adatom is a lower one, at another site or spin than the one that is printed, from a separate search for its diffusion in the same cell. The clusters had no such search, so that is left out of the agreement on the binding's sign.", "definitions": "A cluster is heaped if an atom sits on top of others, or stands over 1.2 Å above one and clearly further from the slab, so an upright one counts. Any other is called flat, and can be tilted, puckered or even three-dimensional. Either may be a saddle. One under which a bond of the slab has parted counts apart, as reacted. Reactions, alloying and defects weren't searched for. But for their difference, the energies are of the lower of flat and heaped, and a positive binding is a gain.", "known_errors": "This method missed our own marks against measurements. In r²SCAN+rVV10, dimers' binding on metals had a median error of 47% (0.09 eV; always guessing the measured median gives 34%), too strong in 6 of 14, with the right sign in 10 of 11 changes over 0.1 eV. Lone atoms' binding, nearly all on metals, had a median error of 26% (0.53 eV; always guessing the measured median gives 15%), too strong in 21 of 26, with the right sign in 48 of 62 changes over 0.1 eV. Whether the flat cluster of six is the lower gave the observed wetting in 50 of 59 pairs, and wrongly said 'wets' in 9 and 'does not wet' in 0, while guessing that metals alone are wetted gets 50. No nitride, silica or passivated face was among these. A search of twice the effort from another seed, on 25 random pairs of this sort, ended over 0.1 eV lower for 8 of 129 structures and as much higher for 1 (by at most 1.2 eV, or 11% of that one's binding against free atoms). It found 6 forms that the first hadn't, and missed 3. With a denser mesh (and a metal one layer thicker) or a wider sheet, the binding per atom of 12 clusters of four against free atoms moved by at most 0.09 eV (2%). Heaped less flat moved by at most 0.11 eV (10% of its mean size), but for one case whose new search missed the lowest heap, by 2.0 eV.", "doubts": ["Some of these results are doubtful; see the notes after them."], "energies_eV": {"heaped less flat, for the whole cluster (positive if flat is lower)": {"PBEsol": 0.32, "r²SCAN+rVV10": 0.37, "RPBE": 0.5}, "binding per atom, against lone adatoms": {"PBEsol": 0.93, "r²SCAN+rVV10": 0.99, "RPBE": 0.82}, "binding of the last atom, against a lone adatom": {"PBEsol": 1.19, "r²SCAN+rVV10": 1.3, "RPBE": 1.09}, "energy per atom over the bulk metal": {"PBEsol": 1.45, "r²SCAN+rVV10": 1.47, "RPBE": 0.87}, "binding per atom, against free atoms": {"PBEsol": 2.28, "r²SCAN+rVV10": 2.35, "RPBE": 1.58}, "binding against two clusters, of 3 and 2 atoms": {"PBEsol": 1.24, "r²SCAN+rVV10": 1.32, "RPBE": 0.99}}, "agreement_on_the_sign": {"heaped less flat, for the whole cluster (positive if flat is lower)": "all 3 methods agree", "binding per atom, against lone adatoms": "all 2 methods agree"}, "structures_in_PBEsol": {"surface_cell_ang": [[10.15, 0.0], [-5.07, 8.79]], "flat": {"shape": "planar", "raised_atoms": 0, "distances_between_neighbours_ang": [2.57, 2.57, 2.59, 2.69, 2.69, 2.77, 2.77], "each_atom's_nearest_in_the_slab_ang": ["H 2.36, H 2.68", "H 2.42, H 2.72", "H 2.49, H 2.83, H 2.84", "H 2.36, H 2.69", "H 2.41, H 2.72"], "heights_over_the_clean_slab's_highest_atom_but_H_ang": [3.04, 3.15, 3.13, 3.04, 3.14], "largest_move_of_a_slab_atom_but_H_ang": 0.04, "bader_charge_e": -0.61, "atoms'_Hirshfeld_moments_muB": [0.0, 0.0, 0.0, 0.0, 0.0], "moment_of_the_cell_muB": 0.0, "work_function_eV": 5.16, "binding_within_the_cluster_lifted_off_and_frozen_eV": 9.77, "binding_of_that_frozen_cluster_to_the_slab_eV": 1.65, "distance_to_its_periodic_image_ang": 5.6, "atoms_from_its_middle_ang": ["Au -1.84 0.59 -0.06", "Au -1.76 -2.09 0.05", "Au 0.51 -0.88 0.03", "Au 0.40 1.89 -0.06", "Au 2.69 0.48 0.04"], "nearest_slab_atoms_ang": ["H -0.11 2.99 -2.08", "H -2.54 1.59 -2.08", "H 2.37 1.58 -2.08", "H -2.56 -1.27 -2.08", "H -0.14 0.24 -2.10", "H -0.16 -2.65 -2.08", "H 2.37 -1.19 -2.08", "H 4.92 0.19 -2.08", "H -2.64 -4.18 -2.08", "N -0.12 3.12 -3.11", "N -2.65 1.66 -3.11", "N 2.41 1.66 -3.12", "N -2.65 -1.26 -3.12"]}, "heaped": {"shape": "planar", "raised_atoms": 3, "distances_between_neighbours_ang": [2.6, 2.6, 2.63, 2.64, 2.66, 2.74, 2.76], "each_atom's_nearest_in_the_slab_ang": ["N 2.16, H 2.30, H 2.38", "H 2.58, H 2.65, H 2.88", "H 2.32", "H 2.66, H 2.84, H 2.96", "H 2.38"], "heights_over_the_clean_slab's_highest_atom_but_H_ang": [1.97, 3.11, 3.26, 3.24, 3.31], "largest_move_of_a_slab_atom_but_H_ang": 0.14, "bader_charge_e": -0.4, "atoms'_Hirshfeld_moments_muB": [0.0, 0.0, 0.0, 0.0, 0.0], "moment_of_the_cell_muB": 0.0, "work_function_eV": 5.05, "binding_within_the_cluster_lifted_off_and_frozen_eV": 9.67, "binding_of_that_frozen_cluster_to_the_slab_eV": 1.43, "distance_to_its_periodic_image_ang": 5.5, "atoms_from_its_middle_ang": ["Au -0.75 2.36 -1.01", "Au 0.84 0.64 0.13", "Au -0.41 -1.80 0.28", "Au -1.91 0.35 0.27", "Au 2.23 -1.55 0.33"], "nearest_slab_atoms_ang": ["N -0.52 3.43 -2.87", "H -0.55 4.28 -2.25", "H -0.59 -2.40 -1.96", "H -0.54 0.22 -2.01", "H 1.93 -1.00 -1.97", "H -3.17 1.86 -1.95", "H 1.90 1.86 -1.96", "N -0.58 0.40 -3.03", "H -3.04 -0.99 -1.96", "N -3.16 1.93 -2.97", "H 4.41 -2.33 -1.95", "H 1.90 -3.83 -1.96", "Ta -1.44 1.95 -4.18", "N -0.60 -2.46 -3.00", "N 1.94 -1.00 -3.01"]}}, "lone_adatom": {"binding_against_the_free_atom_eV": {"PBEsol": 1.36, "r²SCAN+rVV10": 1.36, "RPBE": 0.77}, "in_PBEsol": {"each_atom's_nearest_in_the_slab_ang": ["H 2.21, H 2.21, H 2.22"], "heights_over_the_clean_slab's_highest_atom_but_H_ang": [2.7], "largest_move_of_a_slab_atom_but_H_ang": 0.03, "bader_charge_e": -0.5, "atoms'_Hirshfeld_moments_muB": [0.0], "moment_of_the_cell_muB": 0.0, "work_function_eV": 4.64}}, "free_atom's_unpaired_electrons": {"PBEsol": 1.0, "r²SCAN+rVV10": 1.0, "RPBE": 1.0}, "bulk_metal_cohesive_energy_eV": {"PBEsol": 3.73, "r²SCAN+rVV10": 3.82, "RPBE": 2.46}, "clean_slab_in_PBEsol": {"work_function_eV": 2.85}, "other_runs": "Those of the lone adatom, the clean slab and the other references are in this pair's record of two atoms, and each smaller cluster's in its own.", "notes_on_the_results": {"doubts": ["The lone adatom is only metastable. A separate search found one that stretches or opens a bond of the surface, and is more strongly bound by 0.68 eV in r²SCAN+rVV10 (33% of its binding) and 0.29 eV in RPBE (27% of its binding).", "With 4 and 5 Au a learned potential gave a lower structure that came too near its periodic image, such as an endless chain, so a larger cell may hold a lower and longer shape.", "The program questioned the state or energy of the flat cluster of 4 in r²SCAN+rVV10 (lower_energy_magnetic_state, unconfirmed_state), the heaped cluster of 4 in r²SCAN+rVV10 (lower_energy_magnetic_state), the flat cluster in r²SCAN+rVV10 (lower_energy_magnetic_state, unconfirmed_state), the flat cluster in RPBE (unconfirmed_nonmagnetic_state) and the clean slab in r²SCAN+rVV10 (lower_energy_magnetic_state).", "The clean slab is magnetic in r²SCAN+rVV10, which may be an artefact, and the energies there include whatever of that magnetism the metal quenches."]}, "run_times": ["relaxations with a learned potential, and not DFT, 5 runs (113 atoms): 1 to 25 s each on one shared H100.", "search for a cluster's structures on the learned potential PET-MAD-S v1.6.0 (113 atoms): 755 s on 8 vCPUs (AMD EPYC).", "search for a cluster's structures on the learned potential PET-OMat-S v1.0.0 (113 atoms): 719 s on 8 vCPUs (AMD EPYC).", "PBEsol points of a first look at a cluster, in the DFT code, 8 runs (113 atoms): 89 to 277 s each on 8 vCPUs (AMD EPYC, Intel Xeon).", "PBEsol points of a first look at a cluster (first steps chosen on PET-MAD-S v1.6.0, corrected to them), in the DFT code, 6 runs (113 atoms): 134 to 312 s each on 8 vCPUs (AMD EPYC, AMD EPYC 9755, Intel Xeon).", "PBEsol points of a first look at a cluster (first steps chosen on PET-OMat-S v1.0.0, corrected to them), in the DFT code, 7 runs (113 atoms): 103 to 236 s each on 8 vCPUs (AMD EPYC, AMD EPYC 9755).", "PBEsol points that relax a cluster, with the search for lower states (first steps chosen on PET-OMat-S v1.0.0, corrected to them), in the DFT code (113 atoms): 903 s on 32 vCPUs (AMD EPYC 9755).", "PBEsol points that relax a cluster, with the search for lower states (first steps chosen on PET-MAD-S v1.6.0, corrected to them), in the DFT code (113 atoms): 585 s on 32 vCPUs (Intel Xeon).", "PBEsol points that relax a cluster, with the search for lower states, in the DFT code, 2 runs (113 atoms): 470 to 773 s each on 32 vCPUs (AMD EPYC, Intel Xeon).", "r²SCAN+rVV10 points that relax a cluster, with the search for lower states (first steps chosen on PET-MAD-S v1.6.0, corrected to them), in the DFT code (113 atoms): 2,966 s on 32 vCPUs (Intel Xeon).", "RPBE points that relax a cluster, with the search for lower states (first steps chosen on PET-MAD-S v1.6.0, corrected to them), in the DFT code (113 atoms): 1,547 s on 32 vCPUs (AMD EPYC).", "PBEsol single points of a cluster lifted off its slab, with the search for lower states, in the DFT code, 2 runs (5 atoms): 19 to 29 s each on 8 vCPUs (AMD EPYC).", "r²SCAN+rVV10 points that relax a cluster, with the search for lower states, in the DFT code (113 atoms): 10,815 s on 32 vCPUs (Intel Xeon).", "RPBE points that relax a cluster, with the search for lower states, in the DFT code (113 atoms): 1,408 s on 32 vCPUs (Intel Xeon)."]}